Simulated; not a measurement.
{"series": "Paramagnetic pairs with Be on a site of C in diamond, at the charge -1", "what_changes": "its partner (a small v is a vacancy)", "about": "These values are gathered from the members' own records, and the series may have further members that aren't given here. A pair of members is compared in the methods that have both. The methods disagree on it if two put it in opposite orders, each by more than any stated margin, and it's otherwise too close to tell if one is within that margin. Signs are counted likewise. A percentage is null where the mean size is within the margin. Agreement between methods doesn't show that they're right.", "quantities": [{"quantity": "the principal hyperfine coupling of ¹³C, for the shell and along the axis where it's largest in HSE06, in MHz", "methods_and_checks": ["These are calculated by DFT in VASP, in HSE06, a dielectric-dependent PBE0, r²SCAN and PBEsol, all at HSE06's static structure, with no spin–orbit coupling. Even in the hybrids, a small isotropic part can be off by tens of per cent or more for that reason, as each record's tests on radicals show. Each cell has one k-point. For the same spin density a coupling goes as 1/S. Against measured couplings, HSE06's median error in size was 7% for nuclei other than transition-metal guests' own, which passed our check, and 39% for those, which missed it: d³ and d⁵ ions were too small, and the d⁷ and d⁸ ions of Co, Ni and Cu too large."], "members": [{"member": "Be_C, S = 1/2", "HSE06": 142.0, "DD-PBE0": 129.0, "r²SCAN": 126.0, "PBEsol": 97.5}, {"member": "C_i, S = 1/2", "HSE06": 290.0, "DD-PBE0": 274.0, "r²SCAN": 338.0, "PBEsol": 224.0}, {"member": "Ge_C, S = 1/2", "HSE06": 37.6, "DD-PBE0": 35.6, "r²SCAN": 42.8, "PBEsol": 30.2}, {"member": "Mg_C, S = 1/2", "HSE06": 238.0, "DD-PBE0": 221.0, "r²SCAN": 243.0, "PBEsol": 171.0}, {"member": "O_C, S = 1/2", "HSE06": 323.0, "DD-PBE0": 309.0, "r²SCAN": 375.0, "PBEsol": 261.0}, {"member": "S_C, S = 1/2", "HSE06": 183.0, "DD-PBE0": 175.0, "r²SCAN": 176.0, "PBEsol": 144.0}, {"member": "Si_C, S = 1/2", "HSE06": 34.4, "DD-PBE0": 32.5, "r²SCAN": 38.8, "PBEsol": 27.1}, {"member": "Sn_C, S = 1/2", "HSE06": 39.7, "DD-PBE0": 40.4, "r²SCAN": 44.7, "PBEsol": 42.4}, {"member": "v_C, S = 1/2", "HSE06": 348.0, "DD-PBE0": 330.0, "r²SCAN": 373.0, "PBEsol": 273.0}], "agreement": {"margin": 1.0, "all methods": {"on_each_member's_sign": {"agree": 9, "disagree": 0}, "on_each_pair's_order": {"agree": 35, "disagree": 1}}, "DD-PBE0 against HSE06": {"on_each_member's_sign": {"agree": 9, "disagree": 0}, "on_each_pair's_order": {"agree": 36, "disagree": 0}, "mean_difference": -9.91, "mean_absolute_difference_as_percent_of_the_mean_size": 5.5, "mean_absolute_difference_in_changes_between_members_as_percent_of_their_mean_size": 5.7}, "r²SCAN against HSE06": {"on_each_member's_sign": {"agree": 9, "disagree": 0}, "on_each_pair's_order": {"agree": 35, "disagree": 1}, "mean_difference": 13.5, "mean_absolute_difference_as_percent_of_the_mean_size": 10.2, "mean_absolute_difference_in_changes_between_members_as_percent_of_their_mean_size": 17.7}, "PBEsol against HSE06": {"on_each_member's_sign": {"agree": 9, "disagree": 0}, "on_each_pair's_order": {"agree": 36, "disagree": 0}, "mean_difference": -40.6, "mean_absolute_difference_as_percent_of_the_mean_size": 22.7, "mean_absolute_difference_in_changes_between_members_as_percent_of_their_mean_size": 23.3}}}]}